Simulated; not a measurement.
{"series": "Wet etching by water, helped by F⁻, with 3 further water molecules: M(OH)₂ with two M′H₃ groups, one of which leaves", "what_changes": "the elements M and M′", "about": "These values are gathered from the members' own records, and the series may have further members that aren't given here. A pair of members is compared in the methods that have both. The methods disagree on it if two put it in opposite orders, each by more than any stated margin, and it's otherwise too close to tell if one is within that margin. Signs are counted likewise. A percentage is null where the mean size is within the margin. Agreement between methods doesn't show that they're right.", "quantities": [{"quantity": "the free-energy barrier at 25 °C, in kJ/mol, as the largest rise from the separate reactants, their complex or an intermediate", "methods_and_checks": ["Each cluster is a free molecule, whose name gives the bond that breaks after a dash, or as atoms 1 and 2 of its SMILES, and one step's rate isn't a film's etch rate. The functionals' values are def2-TZVPD single points by PySCF 2.15.1, in SMD water unless another continuum is named, on B3LYP-D4's structures, which a learned potential proposed, and with B3LYP-D4's vibrations. Any CCSD(T) is Psi4 1.11's DLPNO, with MP2's correction to the basis limit and ωB97M-V's solvation. The separate reactants are the cluster alone, and the etchant with its waters, each at 1 mol/L but for water, which is pure. Every method's barrier is along the path whose top is the lowest found by ωB97M-V, though it may start from a minimum beside that path, and every method's highest free energy is on that same path, which needn't be the lowest by the other methods. These calculations missed their check against measurements. ωB97M-V's barriers are 13 kJ/mol (17%) off on average for molecules in water, and order 49 of 53 clearly different pairs rightly, but its differences are about as far off as the measured ones are large. Against films' etch rates it's 27 kJ/mol (30%) off for Si, Ge and their compounds, and 44 (54%) too low for metals' oxides. It orders only 24 of 35 clear pairs of films rightly, and wrongly makes nitride faster than silica in dilute HF, and Ge slower than Si in H₂O₂.", "Water's own path also runs in such a bath, so a barrier above water's doesn't mean that this etchant slows the step."], "members": [{"member": "Si(SiH₃)(OH)₂–SiH₃", "note": "Associative.", "ωB97M-V": 88.0, "PBE0-D3(BJ)": 88.8, "r²SCAN-D4": 83.3, "LC-ωPBE-D3(BJ)": 101.5, "CCSD(T)": 96.5, "ωB97M-V in C-PCM": 78.5}, {"member": "Si(GeH₃)(OH)₂–GeH₃", "note": "Direct.", "ωB97M-V": 75.8, "PBE0-D3(BJ)": 78.4, "r²SCAN-D4": 68.5, "LC-ωPBE-D3(BJ)": 97.5, "ωB97M-V in C-PCM": 63.3}, {"member": "Ge(SiH₃)(OH)₂–SiH₃", "note": "Associative.", "ωB97M-V": 150.6, "PBE0-D3(BJ)": 143.9, "r²SCAN-D4": 140.4, "LC-ωPBE-D3(BJ)": 167.6, "ωB97M-V in C-PCM": 134.0}, {"member": "Ge(GeH₃)(OH)₂–GeH₃", "note": "Direct.", "ωB97M-V": 132.0, "PBE0-D3(BJ)": 128.6, "r²SCAN-D4": 123.5, "LC-ωPBE-D3(BJ)": 150.6, "ωB97M-V in C-PCM": 119.6}], "agreement": {"margin": 4.0, "all methods": {"on_each_member's_sign": {"agree": 4, "disagree": 0}, "on_each_pair's_order": {"agree": 5, "disagree": 0, "too_close_to_tell": 1}}, "PBE0-D3(BJ) against ωB97M-V": {"on_each_member's_sign": {"agree": 4, "disagree": 0}, "on_each_pair's_order": {"agree": 6, "disagree": 0}, "mean_difference": -1.67, "mean_absolute_difference_as_percent_of_the_mean_size": 3.0, "mean_absolute_difference_in_changes_between_members_as_percent_of_their_mean_size": 12.0}, "r²SCAN-D4 against ωB97M-V": {"on_each_member's_sign": {"agree": 4, "disagree": 0}, "on_each_pair's_order": {"agree": 6, "disagree": 0}, "mean_difference": -7.67, "mean_absolute_difference_as_percent_of_the_mean_size": 6.9, "mean_absolute_difference_in_changes_between_members_as_percent_of_their_mean_size": 6.6}, "LC-ωPBE-D3(BJ) against ωB97M-V": {"on_each_member's_sign": {"agree": 4, "disagree": 0}, "on_each_pair's_order": {"agree": 5, "disagree": 0, "too_close_to_tell": 1}, "mean_difference": 17.7, "mean_absolute_difference_as_percent_of_the_mean_size": 15.9, "mean_absolute_difference_in_changes_between_members_as_percent_of_their_mean_size": 9.8}, "ωB97M-V in C-PCM against ωB97M-V": {"on_each_member's_sign": {"agree": 4, "disagree": 0}, "on_each_pair's_order": {"agree": 6, "disagree": 0}, "mean_difference": -12.8, "mean_absolute_difference_as_percent_of_the_mean_size": 11.4, "mean_absolute_difference_in_changes_between_members_as_percent_of_their_mean_size": 8.0}}}, {"quantity": "the path's highest free energy above the separate reactants at 25 °C, in kJ/mol", "methods_and_checks": ["Each cluster is a free molecule, whose name gives the bond that breaks after a dash, or as atoms 1 and 2 of its SMILES, and one step's rate isn't a film's etch rate. The functionals' values are def2-TZVPD single points by PySCF 2.15.1, in SMD water unless another continuum is named, on B3LYP-D4's structures, which a learned potential proposed, and with B3LYP-D4's vibrations. Any CCSD(T) is Psi4 1.11's DLPNO, with MP2's correction to the basis limit and ωB97M-V's solvation. The separate reactants are the cluster alone, and the etchant with its waters, each at 1 mol/L but for water, which is pure. Every method's barrier is along the path whose top is the lowest found by ωB97M-V, though it may start from a minimum beside that path, and every method's highest free energy is on that same path, which needn't be the lowest by the other methods. These calculations missed their check against measurements. ωB97M-V's barriers are 13 kJ/mol (17%) off on average for molecules in water, and order 49 of 53 clearly different pairs rightly, but its differences are about as far off as the measured ones are large. Against films' etch rates it's 27 kJ/mol (30%) off for Si, Ge and their compounds, and 44 (54%) too low for metals' oxides. It orders only 24 of 35 clear pairs of films rightly, and wrongly makes nitride faster than silica in dilute HF, and Ge slower than Si in H₂O₂.", "Water's own path also runs in such a bath, so a barrier above water's doesn't mean that this etchant slows the step."], "members": [{"member": "Si(SiH₃)(OH)₂–SiH₃", "ωB97M-V": 88.0, "PBE0-D3(BJ)": 88.8, "r²SCAN-D4": 83.3, "LC-ωPBE-D3(BJ)": 101.5, "CCSD(T)": 96.5, "ωB97M-V in C-PCM": 78.5}, {"member": "Si(GeH₃)(OH)₂–GeH₃", "ωB97M-V": 75.8, "PBE0-D3(BJ)": 78.4, "r²SCAN-D4": 68.5, "LC-ωPBE-D3(BJ)": 97.5, "ωB97M-V in C-PCM": 63.3}, {"member": "Ge(SiH₃)(OH)₂–SiH₃", "ωB97M-V": 150.6, "PBE0-D3(BJ)": 143.9, "r²SCAN-D4": 140.4, "LC-ωPBE-D3(BJ)": 167.6, "ωB97M-V in C-PCM": 134.0}, {"member": "Ge(GeH₃)(OH)₂–GeH₃", "ωB97M-V": 132.0, "PBE0-D3(BJ)": 128.6, "r²SCAN-D4": 123.5, "LC-ωPBE-D3(BJ)": 150.6, "ωB97M-V in C-PCM": 119.6}], "agreement": {"margin": 4.0, "all methods": {"on_each_member's_sign": {"agree": 4, "disagree": 0}, "on_each_pair's_order": {"agree": 5, "disagree": 0, "too_close_to_tell": 1}}, "PBE0-D3(BJ) against ωB97M-V": {"on_each_member's_sign": {"agree": 4, "disagree": 0}, "on_each_pair's_order": {"agree": 6, "disagree": 0}, "mean_difference": -1.67, "mean_absolute_difference_as_percent_of_the_mean_size": 3.0, "mean_absolute_difference_in_changes_between_members_as_percent_of_their_mean_size": 12.0}, "r²SCAN-D4 against ωB97M-V": {"on_each_member's_sign": {"agree": 4, "disagree": 0}, "on_each_pair's_order": {"agree": 6, "disagree": 0}, "mean_difference": -7.67, "mean_absolute_difference_as_percent_of_the_mean_size": 6.9, "mean_absolute_difference_in_changes_between_members_as_percent_of_their_mean_size": 6.6}, "LC-ωPBE-D3(BJ) against ωB97M-V": {"on_each_member's_sign": {"agree": 4, "disagree": 0}, "on_each_pair's_order": {"agree": 5, "disagree": 0, "too_close_to_tell": 1}, "mean_difference": 17.7, "mean_absolute_difference_as_percent_of_the_mean_size": 15.9, "mean_absolute_difference_in_changes_between_members_as_percent_of_their_mean_size": 9.8}, "ωB97M-V in C-PCM against ωB97M-V": {"on_each_member's_sign": {"agree": 4, "disagree": 0}, "on_each_pair's_order": {"agree": 6, "disagree": 0}, "mean_difference": -12.8, "mean_absolute_difference_as_percent_of_the_mean_size": 11.4, "mean_absolute_difference_in_changes_between_members_as_percent_of_their_mean_size": 8.0}}}]}